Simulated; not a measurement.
{"subject": "a clean grain boundary", "material": "TiB2 (AlB2 type)", "boundary": "Σ13 (31-40)[0001] symmetric tilt boundary", "method": "Plane-wave PAW DFT in our DFT code, at 0 K, without vibrations or spin–orbit coupling. The cell is a periodic bicrystal of 102 atoms, with two equivalent boundaries about 12 Å apart. r²SCAN relaxed its atoms (to 0.01 eV/Å, from a shaken start in place of the program's test for saddles) and its third vector, with the other two held at r²SCAN's bulk lattice. The boundary's energy is the bicrystal's excess over the perfect crystal, on the same k-points in the plane. The work of separation is the energy to part one boundary into two faces in the same repeat, so it has no plastic work and no larger reconstruction. The faces are as the cut leaves them, and may keep part of the boundary. r²SCAN relaxed the faces on a coarser mesh, and their energy is on the bicrystal's. The values in PBEsol and RPBE are single points on r²SCAN's structures, scaled evenly to each method's own bulk volume. The bicrystal's mesh has 96 k-points, a Gaussian smearing of 0.15 eV is extrapolated to none, and the smooth cutoff's middle is 450 eV in r²SCAN, 450 eV in PBEsol and 450 eV in RPBE. The search for lower electronic states was on for these energies.", "search": "Potentials only proposed the structures. 679 trials, many with annealing, varied the grains' slide and the boundary's number of atoms, in repeats of up to 2 coincidence cells, at the crystal's own composition. Most ran on the learned potential NEP89, and the learned potential PET-MAD ranked the best. The first two searches, which were independent, ended on the same energy. r²SCAN relaxed 5 candidates, and this is the lowest that ended soundly, or the simplest within 0.003 J/m² plus 0.7% of it. The cut is the weakest that the potential found among 97 flat and wavy ones, with the two weakest compared in r²SCAN.", "lab_check": "Our energies of conducting compounds' boundaries have no lab check, as we found no usable measurement.", "our_tests": "These are of samples from all our crystals. Of 62 boundaries searched again, about three times as long and from other seeds, 4 fell by 3 to 5% in energy and no other by over 1%. In 30, grains 1.7 times as thick changed the energy by 1.3% on average (at most 6.5%), and the excess volume by 0.03 Å (10% of its mean). Relaxing 13 again, with no symmetry and the program's own tolerances and test for saddles, left 12 within 0.5%, while one grain of the other transformed. On six, VASP's r²SCAN was within 3% of our DFT code's in the work of separation, and in the energy within 4%, or 0.003 J/m² for a twin of 0.02.", "doubts": ["Its work of separation is an upper bound, as a larger repeat or a further search may find a weaker cut."], "geometry": {"relation": "The upper grain is the lower one turned by 180° about the boundary's normal.", "disorientation_deg": 27.8, "lower_grain's_directions": {"x": "[0001]", "y": "[5-720]"}, "r²SCAN_lattice_constants_A": [3.025, 3.025, 3.222], "in_series": ["symmetric tilt about [0001], at 32.2° (the tilt angle, which is 0° on (11-20))", "twins by 180° about the boundary's normal"]}, "boundary_energy_J_m2": {"r²SCAN": 2.847, "PBEsol": 2.896, "RPBE": 2.651}, "work_of_separation_J_m2": {"r²SCAN": 5.81, "PBEsol": 6.3, "RPBE": 5.15}, "agreement": "The methods agree on the sign of the boundary's energy, and span 9% of r²SCAN's value. The methods agree on the sign of the work of separation, and span 20% of r²SCAN's value.", "r²SCAN_plain_faces": {"about": "r²SCAN relaxed the perfect crystal's slab, 14 Å thick or more and in its smallest repeat, at the flat cut on this plane that the potential found weakest. Where the grains' planes differ, it's the mean of their two slabs. The work to those faces is the work of that cleaving less the boundary's energy.", "work_of_cleaving_the_perfect_crystal_J_m2": 8.64, "work_of_separation_to_those_faces_J_m2": 5.8}, "r²SCAN_form": {"about": "A bond joins unlike atoms within 2.97 Å, so any between like atoms go uncounted. An atom is disturbed if its nearest shells, of twelve or more atoms, lie, as a root mean square, over a tenth of the shortest bond from their places in either grain. A hole's radius is the distance from its middle to the nearest nucleus. Counts are for one boundary.", "excess_volume_A3_per_A2": 0.11, "repeat_in_coincidence_cells": 1, "repeat's_area_A2": 35.1, "the_boundary's_plane_is": "a glide plane", "disturbed_atoms_per_nm2": 56.9, "net_bonds_missing_per_nm2": 0.0, "bonds_cut_in_separation_per_nm2": 56.9, "shortest_distances_A": {"bicrystal": {"B–B": 1.67, "B–Ti": 2.2, "Ti–Ti": 2.72}, "bulk": {"B–B": 1.75, "B–Ti": 2.38, "Ti–Ti": 3.02}}, "roomiest_hole's_radius_A": {"bicrystal": 1.78, "bulk": 1.63}}, "r²SCAN_sites": {"about": "The 10 most disturbed of the boundary's unlike sites, and then the bulk's.", "columns": ["element", "height_over_the_boundary_A", "in_each_repeat", "bonds", "shortest_bond_A", "mean_bond_A", "voronoi_volume_A3", "bader_charge_e"], "rows": [["Ti", 0.78, 2, 10, 2.2, 2.23, 9.0, 1.37], ["B", 0.94, 2, 6, 2.23, 2.39, 7.8, -0.76], ["B", 1.62, 2, 6, 2.25, 2.37, 7.7, -0.82], ["Ti", 0.77, 2, 14, 2.44, 2.56, 12.0, 1.6], ["B", 0.62, 2, 6, 2.24, 2.36, 7.8, -0.85], ["B", 0.18, 2, 6, 2.2, 2.4, 7.9, -0.77], ["B", 2.25, 2, 6, 2.2, 2.3, 7.2, -0.87], ["B", 1.4, 2, 6, 2.35, 2.5, 8.0, -0.58], ["B", 2.75, 2, 6, 2.38, 2.45, 8.1, -0.67], ["B", 2.27, 2, 6, 2.39, 2.46, 8.2, -0.66], ["Ti", "bulk", null, 12, 2.38, 2.38, 10.3, 1.54], ["B", "bulk", null, 6, 2.38, 2.38, 7.6, -0.77]]}, "r²SCAN_other_forms": [{"repeat_in_coincidence_cells": 2, "boundary_energy_J_m2": 3.462, "excess_volume_A3_per_A2": 0.19}, {"repeat_in_coincidence_cells": 1, "boundary_energy_J_m2": 3.581, "excess_volume_A3_per_A2": 0.3}], "r²SCAN_structure": {"about": "The relaxed bicrystal, in Cartesian Å. One boundary lies at z = 12.46, and the other at about 0.", "cell": [[3.222, 0.0, 0.0], [0.0, 10.906, 0.0], [0.0, 0.0, 24.929]], "atoms": ["B 0.00 3.36 0.18", "B 0.00 5.18 0.62", "Ti 1.61 7.02 0.77", "Ti 1.61 9.97 0.78", "B 0.00 0.61 0.94", "B 0.00 2.23 1.40", "B 0.00 8.64 1.62", "Ti 1.61 3.92 1.87", "B 0.00 10.30 2.25", "B 0.00 5.67 2.27", "Ti 1.61 1.06 2.66", "B 0.00 7.34 2.75", "B 0.00 2.71 3.09", "Ti 1.61 9.00 3.36", "B 0.00 4.41 3.52", "B 0.00 10.70 3.89", "Ti 1.61 6.09 3.98", "B 0.00 1.48 4.34", "B 0.00 7.76 4.50", "Ti 1.61 3.15 4.77", "B 0.00 9.43 5.06", "B 0.00 4.83 5.22", "Ti 1.61 0.21 5.55", "B 0.00 6.51 5.70", "B 0.00 1.89 6.01", "Ti 1.61 8.18 6.23", "B 0.00 3.56 6.45", "B 0.00 9.85 6.76", "Ti 1.61 5.25 6.92", "B 0.00 0.63 7.24", "B 0.00 6.93 7.41", "Ti 1.61 2.31 7.70", "B 0.00 8.60 7.96", "B 0.00 3.98 8.13", "Ti 1.61 10.27 8.49", "B 0.00 5.65 8.57", "B 0.00 1.05 8.94", "Ti 1.61 7.36 9.10", "B 0.00 2.74 9.37", "B 0.00 9.02 9.71", "Ti 1.61 4.39 9.81", "B 0.00 10.69 10.20", "B 0.00 6.06 10.21", "Ti 1.61 1.53 10.60", "B 0.00 7.72 10.85", "B 0.00 3.22 11.06", "B 0.00 4.85 11.53", "Ti 1.61 6.39 11.68", "Ti 1.61 9.34 11.70", "B 0.00 0.27 11.84", "B 0.00 2.09 12.29", "B 0.00 7.54 12.64", "B 0.00 5.73 13.09", "Ti 1.61 3.89 13.23", "Ti 1.61 0.93 13.25", "B 0.00 10.30 13.40", "B 0.00 8.67 13.87", "B 0.00 2.27 14.08", "Ti 1.61 6.99 14.33", "B 0.00 0.61 14.72", "B 0.00 5.24 14.73", "Ti 1.61 9.84 15.12", "B 0.00 3.57 15.22", "B 0.00 8.20 15.56", "Ti 1.61 1.90 15.83", "B 0.00 6.50 15.99", "B 0.00 0.20 16.35", "Ti 1.61 4.82 16.44", "B 0.00 9.43 16.80", "B 0.00 3.15 16.97", "Ti 1.61 7.76 17.23", "B 0.00 1.48 17.52", "B 0.00 6.08 17.69", "Ti 1.61 10.70 18.01", "B 0.00 4.40 18.17", "B 0.00 9.02 18.48", "Ti 1.61 2.73 18.70", "B 0.00 7.34 18.91", "B 0.00 1.05 19.22", "Ti 1.61 5.66 19.38", "B 0.00 10.28 19.71", "B 0.00 3.97 19.87", "Ti 1.61 8.60 20.16", "B 0.00 2.30 20.43", "B 0.00 6.93 20.59", "Ti 1.61 0.63 20.95", "B 0.00 5.25 21.04", "B 0.00 9.86 21.40", "Ti 1.61 3.55 21.57", "B 0.00 8.16 21.84", "B 0.00 1.89 22.18", "Ti 1.61 6.52 22.27", "B 0.00 0.21 22.66", "B 0.00 4.85 22.68", "Ti 1.61 9.37 23.06", "B 0.00 3.18 23.31", "B 0.00 7.69 23.53", "B 0.00 6.06 23.99", "Ti 1.61 4.52 24.15", "Ti 1.61 1.56 24.16", "B 0.00 10.63 24.31", "B 0.00 8.81 24.75"]}, "run_times": ["search for the boundary's low forms, on the learned potential NEP89 (in LAMMPS) and the learned potential PET-MAD, 2 runs: 442 to 886 s each on 16 vCPUs (AMD EPYC, Intel Xeon).", "r²SCAN relaxation of the bulk, in our DFT code (3 atoms): 21 s on 16 vCPUs (AMD EPYC).", "r²SCAN relaxation of one form of the boundary, with single points of it and of the perfect crystal, in our DFT code, 4 runs (102 atoms): 130 to 365 s each on 16 vCPUs (AMD EPYC, Intel Xeon).", "r²SCAN relaxation of one form of the boundary, with single points of it and of the perfect crystal, in our DFT code (204 atoms): 359 s on 32 vCPUs (AMD EPYC).", "r²SCAN single points of the bicrystal and the perfect crystal, in our DFT code (102 atoms): 491 s on 32 vCPUs (Intel Xeon).", "search for the weakest cut, on the learned potential PET-MAD (102 atoms): 85 s on 16 vCPUs (AMD EPYC).", "r²SCAN relaxation and single point of the cleaved cell, in our DFT code, 2 runs (102 atoms): 494 to 752 s each on 32 vCPUs (AMD EPYC, Intel Xeon).", "PBEsol relaxation of the bulk, in our DFT code (3 atoms): 17 s on 16 vCPUs (AMD EPYC).", "PBEsol single points of the bicrystal and the perfect crystal, in our DFT code (102 atoms): 29 s on one H100.", "PBEsol single point of the cleaved cell, in our DFT code (102 atoms): 18 s on one H100.", "RPBE relaxation of the bulk, in our DFT code (3 atoms): 17 s on 16 vCPUs (AMD EPYC).", "RPBE single points of the bicrystal and the perfect crystal, in our DFT code (102 atoms): 18 s on one H100.", "RPBE single point of the cleaved cell, in our DFT code (102 atoms): 17 s on one H100.", "r²SCAN single points of the bicrystal and the perfect crystal, in our DFT code, 2 runs (102 to 204 atoms): 29 to 41 s each on one H100.", "search for the perfect crystal's weakest flat cut, on the learned potential PET-MAD (60 atoms): 39 s on 8 vCPUs (AMD EPYC).", "r²SCAN relaxation and single point of the cleaved cell, in our DFT code (60 atoms): 18 s on one H100."]}